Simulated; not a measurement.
{"series": "Pt at the grain boundaries of Rh (fcc)", "what_changes": "the boundary", "about": "These values are gathered from the members' own records, and the series may have further members that aren't given here. A pair of members is compared in the methods that have both. The methods disagree on it if two put it in opposite orders, each by more than any stated margin, and it's otherwise too close to tell if one is within that margin. Signs are counted likewise. A percentage is null where the mean size is within the margin. Agreement between methods doesn't show that they're right.", "quantities": [{"quantity": "segregation energy, in eV: the guest's lowest form at the boundary less its lowest in the bulk, so negative where it's bound", "methods_and_checks": ["r²SCAN relaxations, from a learned potential's search, with the other methods as single points on those structures, scaled to their own lattices. They're at 0 K, with one guest in a small periodic cell. In our tests on 14 cases in metals, twice the area moved the lowest segregation energy by 0.04 eV on average (6% of the mean size, and at most 0.20 eV), and the change in the work of separation by 0.05 eV on average (5% of the mean size, and at most 0.39 eV). Harder searches on other potentials found a form over 0.05 eV lower, in the bulk or at the boundary, in none of 40 random cases, and on the faces in 1 of 40. This sort missed its lab check, of segregation energies in metals. Differences between guests' enthalpies in one metal were off by 0.43 eV, or 139% of their measured size. The median of three of our higher-energy boundaries stood for a polycrystal. Ours is the lowest site's energy at 0 K, while a measurement is made hot, and averages over many sites."], "members": [{"member": "Σ11 (113)[1-10] symmetric tilt boundary", "r²SCAN": -0.11, "PBEsol": -0.11, "RPBE": -0.1}, {"member": "Σ3 (112)[1-10] symmetric tilt boundary", "r²SCAN": -0.11, "PBEsol": -0.11, "RPBE": -0.1}, {"member": "Σ5 (210)[001] symmetric tilt boundary", "r²SCAN": -0.29, "PBEsol": -0.28, "RPBE": -0.25}, {"member": "Σ5 (310)[001] symmetric tilt boundary", "r²SCAN": -0.19, "PBEsol": -0.19, "RPBE": -0.17}], "agreement": {"margin": 0.05, "all methods": {"on_each_member's_sign": {"agree": 4, "disagree": 0}, "on_each_pair's_order": {"agree": 5, "disagree": 0, "too_close_to_tell": 1}}, "PBEsol against r²SCAN": {"on_each_member's_sign": {"agree": 4, "disagree": 0}, "on_each_pair's_order": {"agree": 5, "disagree": 0, "too_close_to_tell": 1}, "mean_difference": 0.0025, "mean_absolute_difference_as_percent_of_the_mean_size": 1.4, "mean_absolute_difference_in_changes_between_members_as_percent_of_their_mean_size": 4.8}, "RPBE against r²SCAN": {"on_each_member's_sign": {"agree": 4, "disagree": 0}, "on_each_pair's_order": {"agree": 5, "disagree": 0, "too_close_to_tell": 1}, "mean_difference": 0.02, "mean_absolute_difference_as_percent_of_the_mean_size": 11.4, "mean_absolute_difference_in_changes_between_members_as_percent_of_their_mean_size": 16.1}}}, {"quantity": "change in the ideal work of separation, in eV for each guest, when the boundary is parted into two free faces, with the guest in its lowest form on or just under either face", "methods_and_checks": ["r²SCAN relaxations, from a learned potential's search, with the other methods as single points on those structures, scaled to their own lattices. They're at 0 K, with one guest in a small periodic cell. In our tests on 14 cases in metals, twice the area moved the lowest segregation energy by 0.04 eV on average (6% of the mean size, and at most 0.20 eV), and the change in the work of separation by 0.05 eV on average (5% of the mean size, and at most 0.39 eV). Harder searches on other potentials found a form over 0.05 eV lower, in the bulk or at the boundary, in none of 40 random cases, and on the faces in 1 of 40. This sort passed its lab check, of the sign of a guest's effect on cohesion in metals. Most of those measurements are loose, and the size of the change is unchecked."], "members": [{"member": "Σ11 (113)[1-10] symmetric tilt boundary", "r²SCAN": -0.23, "PBEsol": -0.24, "RPBE": -0.24}, {"member": "Σ3 (112)[1-10] symmetric tilt boundary", "r²SCAN": -0.27, "PBEsol": -0.27, "RPBE": -0.27}, {"member": "Σ5 (210)[001] symmetric tilt boundary", "note": "In r²SCAN, on the faces, the cell without the guest is magnetic, which may be an artefact.", "r²SCAN": -0.1, "PBEsol": -0.12, "RPBE": -0.18}, {"member": "Σ5 (310)[001] symmetric tilt boundary", "r²SCAN": -0.17, "PBEsol": -0.17, "RPBE": -0.21}], "agreement": {"margin": 0.05, "all methods": {"on_each_member's_sign": {"agree": 4, "disagree": 0}, "on_each_pair's_order": {"agree": 3, "disagree": 0, "too_close_to_tell": 3}}, "PBEsol against r²SCAN": {"on_each_member's_sign": {"agree": 4, "disagree": 0}, "on_each_pair's_order": {"agree": 4, "disagree": 0, "too_close_to_tell": 2}, "mean_difference": -0.0075, "mean_absolute_difference_as_percent_of_the_mean_size": 3.9, "mean_absolute_difference_in_changes_between_members_as_percent_of_their_mean_size": 12.3}, "RPBE against r²SCAN": {"on_each_member's_sign": {"agree": 4, "disagree": 0}, "on_each_pair's_order": {"agree": 3, "disagree": 0, "too_close_to_tell": 3}, "mean_difference": -0.0325, "mean_absolute_difference_as_percent_of_the_mean_size": 16.9, "mean_absolute_difference_in_changes_between_members_as_percent_of_their_mean_size": 47.4}}}]}